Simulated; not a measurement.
{"material": "amorphous Si₆₉Sr₁₈Y₁₃ oxynitride with 5% N", "family": "silicate, aluminate and oxynitride glasses", "design": {"Al": 0, "Mg": 0, "Sr": 18, "La": 0, "Y": 13, "Sc": 0, "Ta": 0, "Ti": 0, "nitrogen": 5}, "nominal_atomic_percent": {"Si": 25.44, "Sr": 6.64, "Y": 4.79, "O": 59.97, "N": 3.16}, "method": "One small cell of this glass, which a learned potential quenched from the melt. r²SCAN in the DFT code relaxed the atoms without spin, in a cell whose volume the potential had set, and HSE06 was run on the result. A gap lies between a cell's highest filled and lowest empty levels at Γ, so tail and defect states count. The formation energy is from the elements' crystals and O₂ and N₂ molecules, with no correction. The quench is many orders of magnitude faster than any real melt's, and the glass has no hydrogen or pores, so a deposited film may be denser or lighter. This composition may crystallise, unmix or lose nitrogen when it is really melted.", "check_against_measurements": "None of these values has been checked against measurements.", "atoms_in_the_cell": {"N": 2, "O": 48, "Si": 20, "Sr": 5, "Y": 4}, "shows_crystalline_order": false, "formation_energy_ev_per_atom": -3.047, "r2scan_gap_ev": 4.72, "hse06_gap_ev": 5.753, "relaxation": {"converged": true, "steps": 9, "energy_change_ev": -0.106, "largest_force_left_ev_per_angstrom": 0.051}, "structure_from_the_learned_potential": {"cubic_cell_side_angstrom": 10.451, "positions_angstrom": {"N": [[9.609, 10.082, 8.694], [7.314, 6.219, 6.485]], "O": [[2.688, 8.82, 1.046], [6.372, 7.549, 1.463], [0.892, 0.095, 0.404], [2.072, 0.258, 2.699], [10.068, 4.0, 9.382], [6.072, 6.593, 8.918], [6.973, 0.541, 8.307], [0.245, 2.025, 3.419], [1.872, 6.433, 1.766], [1.925, 9.55, 7.704], [2.272, 7.629, 4.666], [10.323, 6.69, 4.291], [0.865, 1.77, 8.852], [5.583, 1.117, 3.989], [8.084, 1.571, 3.274], [3.064, 4.265, 5.739], [4.543, 8.197, 3.432], [3.753, 5.715, 7.91], [1.857, 3.99, 8.048], [6.124, 1.194, 1.398], [3.926, 9.167, 5.9], [0.127, 8.365, 6.18], [1.39, 6.179, 6.715], [5.984, 4.334, 5.042], [7.533, 3.484, 9.066], [3.576, 0.836, 0.598], [4.156, 8.327, 8.382], [4.673, 6.675, 5.547], [8.425, 4.148, 0.974], [1.326, 7.217, 9.865], [7.491, 9.361, 10.359], [8.811, 6.684, 8.865], [9.224, 1.733, 10.43], [3.873, 6.65, 10.351], [4.721, 5.729, 2.355], [5.225, 2.061, 9.515], [9.011, 8.027, 1.677], [2.014, 1.1, 5.242], [5.661, 2.321, 6.897], [7.551, 8.58, 7.761], [4.274, 0.376, 7.861], [2.822, 2.742, 3.353], [1.798, 3.67, 0.27], [6.642, 6.687, 3.922], [9.34, 1.83, 5.722], [4.587, 3.307, 1.159], [7.178, 9.673, 2.659], [9.816, 10.191, 4.363]], "Si": [[2.563, 5.004, 7.034], [8.729, 3.285, 10.099], [9.409, 1.317, 4.169], [3.871, 7.922, 4.892], [2.362, 10.414, 1.115], [4.868, 1.844, 0.606], [4.447, 6.828, 8.814], [0.899, 7.102, 5.433], [6.133, 5.9, 5.332], [1.127, 3.361, 9.313], [3.508, 9.492, 7.452], [2.478, 7.278, 0.525], [5.512, 7.041, 2.768], [1.795, 1.561, 3.713], [10.338, 0.767, 9.737], [7.581, 8.685, 1.391], [6.677, 0.807, 2.881], [7.911, 9.791, 8.835], [7.45, 6.924, 7.991], [5.553, 1.328, 8.132]], "Sr": [[8.341, 8.206, 4.895], [0.626, 8.596, 2.821], [9.98, 5.912, 0.749], [7.77, 3.506, 6.695], [6.2, 4.909, 0.382]], "Y": [[0.138, 7.962, 8.323], [4.491, 2.708, 5.096], [2.968, 4.427, 1.986], [0.439, 0.292, 6.501]]}}, "structure_relaxed_by_dft": {"cubic_cell_side_angstrom": 10.451, "positions_angstrom": {"N": [[9.585, 10.087, 8.718], [7.337, 6.234, 6.482]], "O": [[2.687, 8.824, 1.036], [6.37, 7.523, 1.483], [0.907, 0.098, 0.384], [2.074, 0.252, 2.687], [10.06, 3.995, 9.397], [6.068, 6.598, 8.901], [6.927, 0.53, 8.375], [0.251, 2.017, 3.368], [1.91, 6.422, 1.756], [1.93, 9.54, 7.669], [2.281, 7.656, 4.722], [10.368, 6.691, 4.287], [0.858, 1.773, 8.846], [5.581, 1.158, 3.918], [8.096, 1.565, 3.237], [3.076, 4.266, 5.765], [4.531, 8.166, 3.437], [3.732, 5.738, 7.927], [1.857, 3.998, 8.074], [6.172, 1.193, 1.322], [3.974, 9.223, 5.886], [0.084, 8.342, 6.198], [1.38, 6.177, 6.725], [5.972, 4.347, 5.068], [7.538, 3.446, 9.055], [3.578, 0.846, 0.592], [4.169, 8.351, 8.35], [4.686, 6.708, 5.589], [8.401, 4.137, 0.969], [1.299, 7.224, 9.884], [7.493, 9.322, 10.379], [8.794, 6.672, 8.883], [9.23, 1.734, 10.445], [3.875, 6.683, 10.338], [4.719, 5.696, 2.362], [5.18, 2.135, 9.499], [8.992, 8.001, 1.735], [1.985, 1.062, 5.218], [5.704, 2.317, 6.886], [7.559, 8.59, 7.77], [4.245, 0.425, 7.854], [2.829, 2.732, 3.381], [1.775, 3.639, 0.301], [6.625, 6.673, 3.934], [9.364, 1.851, 5.674], [4.607, 3.283, 1.21], [7.168, 9.683, 2.653], [9.817, 10.189, 4.355]], "Si": [[2.563, 5.009, 7.045], [8.718, 3.275, 10.101], [9.418, 1.321, 4.132], [3.884, 7.944, 4.916], [2.368, 10.421, 1.108], [4.874, 1.84, 0.597], [4.452, 6.859, 8.805], [0.904, 7.11, 5.456], [6.128, 5.911, 5.356], [1.114, 3.358, 9.327], [3.517, 9.52, 7.432], [2.481, 7.28, 0.515], [5.498, 7.009, 2.772], [1.786, 1.556, 3.7], [10.336, 0.779, 9.741], [7.568, 8.668, 1.413], [6.684, 0.824, 2.835], [7.888, 9.791, 8.864], [7.453, 6.937, 7.99], [5.545, 1.356, 8.139]], "Sr": [[8.358, 8.158, 4.85], [0.652, 8.582, 2.821], [9.981, 5.863, 0.794], [7.814, 3.534, 6.679], [6.207, 4.859, 0.345]], "Y": [[0.111, 7.966, 8.346], [4.51, 2.714, 5.09], [2.959, 4.388, 1.984], [0.414, 0.285, 6.459]]}}, "run_times": ["a learned potential's quench at 7 K/ps in LAMMPS, 4 melts to a run, 4 runs (399 to 401 atoms): 3,774 to 4,177 s each on 4 vCPUs (AMD EPYC).", "a learned potential's quench of 6 small cells in LAMMPS (79 atoms): 237 s on 4 vCPUs (AMD EPYC).", "r²SCAN relaxation, 6 runs (79 to 81 atoms): 29 to 76 s each on 16 vCPUs (AMD EPYC).", "r²SCAN single point, 6 runs (79 to 81 atoms): 6 to 17 s each on 16 vCPUs (AMD EPYC, Intel Xeon).", "HSE06 single point, 6 runs (79 to 81 atoms): 12 to 36 s each on 16 vCPUs (AMD EPYC, Intel Xeon)."]}